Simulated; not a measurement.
{"formula": "Fr2NaScI6", "space_group": "Fm-3m", "property": "band gap", "method": {"name": "HSE06, without phonons or spin–orbit coupling, but for the values that name the coupling", "program": "dft", "known_error": "In our tests on 150 semiconductors to which it gave 1 to 4 eV, HSE06 missed the measured gap by 0.3 eV on average, and was up to about 1 eV too narrow in ionic ones."}, "notes": ["The change that spin–orbit coupling makes to the gap is from HSE06 made self-consistent with it.", "In our tests on 16 gaps under 4 eV, HSE06 with the coupling was 0.2 eV narrower than measured on average, and it can be 1 eV narrower in an ionic crystal.", "The remaining notes are on the crystal's structure and ground state.", "Nearly all the compounds of Fr from which the hull is built are copies of like elements' compounds, so a missing competing phase is likelier than usual."], "values": {"band_gap_eV": 3.38, "gap_type": "indirect, but nearly direct", "valence_top_at": "Γ", "conduction_bottom_at": "X", "least_direct_gap_eV": 3.4, "least_direct_gap_at": "Γ", "band_gap_with_spin_orbit_eV": 3.17, "least_direct_gap_with_spin_orbit_eV": 3.19}, "structure": {"cell": {"a": 11.915}, "sites": [["Fr", "8c", 0.25, 0.25, 0.25], ["Na", "4a", 0, 0, 0], ["Sc", "4b", 0.5, 0.5, 0.5], ["I", "24e", 0.2588, 0, 0]], "relaxed_in": "r²SCAN+rVV10", "starting_structure": "a guess, made by putting other elements into another crystal's structure, with its cell estimated from like compounds, by learned potentials and a fit to DFT's volumes"}, "ground_state": {"method": "r²SCAN+rVV10", "program": "dft", "energy_above_hull_meV_per_atom": 9, "band_gap_eV": 2.56, "band_gap_with_spin_orbit_eV": 2.38, "magnetic_order": "none"}, "run_times": {"this_property": ["HSE06 single point with band energies (10 atoms, 3×3×3 k-mesh, bands at 3 k-points): 13 s on 32 vCPUs (AMD EPYC).", "HSE06 single point (10 atoms, 2×2×2 k-mesh): 5 s on 16 vCPUs (AMD EPYC).", "HSE06+SOC single point (10 atoms, 2×2×2 k-mesh): 82 s on 32 vCPUs (Intel Xeon).", "Together these used 52 vCPU-minutes."]}}